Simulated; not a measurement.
{"formula": "Ba2AuN2", "space_group": "C2/c", "property": "magnetic ground state among collinear orders", "method": {"name": "r²SCAN", "program": "dft", "known_error": "On metals with no moment on V to Ni or in an f shell in our tests, it told rightly whether a magnet has a net moment or is an antiferromagnet in 4 of 7, gave moments to 7 of 18 that have no magnetic order, and made weak magnets' moments several times too large. Its competing phases and elements may have used one too. Put on one zero, their energies agreed within 0.13 meV per atom in nine of ten, but about one magnetic run in fifty ended in another state."}, "notes": ["The moments are spins alone, and a site's is that within a sphere whose radius is about 0.4 of its atom's shortest bond.", "The values with spin–orbit coupling rest on a further run, with no atom moved and the spins started along c. All the others leave it out.", "r²SCAN can give a metal moments that are too large, or that the real one lacks, and can choose the wrong order."], "caution": "Some of these results are doubtful; see the notes after them.", "values": {"magnetic_order": "ferromagnetic", "kind_of_order_is_decided_in_this_method": false, "net_moment_μB_per_formula_unit": 0.32, "magnetisation_T": 0.03, "site_moments_μB": {"N": {"from": -0.04, "to": 0.18}}, "spin_polarisation_at_fermi_level_percent": -30, "with_spin_orbit": {"sizes_of_spin_moments_μB": {"N": {"from": 0.03, "to": 0.18}}, "net_spin_moment_μB_per_formula_unit": 0.28}, "without_it_on_the_same_k_points": {"sizes_of_spin_moments_μB": {"N": {"from": 0.02, "to": 0.18}}, "net_spin_moment_μB_per_formula_unit": 0.32}, "list_of_orders": [{"order": "parallel spins (0.1 μB on N)", "energy_meV_per_magnetic_atom": -2.2}, {"order": "no moments", "energy_meV_per_magnetic_atom": 29}]}, "structure": {"cell": {"a": 15.735, "b": 4.388, "c": 7.364, "beta": 101.54}, "sites": [["Ba", "8f", 0.1474, 0.1892, 0.145], ["Au", "4e", 0, 0.6782, 0.25], ["N", "8f", 0.2274, 0.3578, 0.5234]], "relaxed_in": "r²SCAN", "starting_structure": "a guess, made by putting other elements into another crystal's structure, and relaxing or resizing it with learned potentials"}, "ground_state": {"method": "r²SCAN", "program": "dft", "energy_above_hull_meV_per_atom": 34}, "notes_on_the_results": {"notes": ["By their coarse meshes of k-points, the list's energies can be several meV off.", "The polarisation is averaged over about 0.1 eV, and is negative since it favours the minority spin.", "The magnetic order is undecided, since a rougher run with opposed spins, which are slight within the atomic spheres, ended near or below parallel spins and wasn't followed up. The values are for the lowest of the other states.", "No state is clearly lower than this one, of those found from seven collinear starts. The list's distances and energies, per magnetic atom, are from rougher runs with fewer k-points, on the structure relaxed from parallel spins. With the two compared states relaxed and with the full k-points, the best other state lies 29 meV per magnetic atom higher. Most of the moment lies outside the spheres of the atoms that count as magnetic, so these energies aren't couplings between those atoms' spins. One rougher run, whose opposed spins are slight within the atomic spheres, ended 3.9 meV per magnetic atom above parallel spins, and isn't counted among the other states. So their lead may be smaller. The atoms that count as magnetic here are 1/4 of the N.", "In its magnetic order, a distortion strains the crystal by up to 0.6% and shifts atoms by up to 0.07 Å, which is averaged out in the structure that is given. Before that averaging, 3/4 of N has 1 N at 1.27 Å and 1/4 has 1 N at 1.25 Å."]}}